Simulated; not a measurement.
{"formula": "Ac4O4(PO4)Cl", "space_group": "Pmn2_1", "property": "Bader charges", "method": {"name": "r²SCAN, with Bader's analysis of the density", "program": "our DFT code", "known_error": "In our tests on over 100 crystals, our DFT code's and VASP's mean charges of an element differed by 0.01 e in the median, and by about 0.3 e at most, in perchlorates, where our DFT code's match a calculation with all the electrons."}, "notes": ["Sites are numbered by element in the order of the structure's list, and are given only where an element's atoms differ by 0.05 e or more.", "A Bader charge is not an oxidation state: in a salt it's usually smaller, and in an alloy it also counts how the atoms share the space.", "Our own script averages the atoms' charges, and gives any maximum of the density on a bond between two like atoms of a non-metal or metalloid to those atoms.", "The values leave out spin–orbit coupling.", "The remaining notes are on the crystal's structure and ground state.", "The gap in r²SCAN is typically 20 to 30% too narrow, by our tests."], "caution": "The crystal's structure or ground state is in some doubt; see the notes after the results.", "values": {"mean_charges_e": {"Ac": 2.29, "P": 3.85, "O": -1.52, "Cl": -0.83}, "charges_of_unlike_sites_e": {"O1": -1.6, "O2": -1.6, "O3": -1.6, "O4": -1.44, "O5": -1.45}, "mean_basin_volumes_Å3": {"Ac": 22.9, "P": 2.8, "O": 15.4, "Cl": 33.0}}, "structure": {"cell": {"a": 13.861, "b": 6.125, "c": 5.909}, "sites": [["Ac", "4b", 0.1569, 0.0107, 0], ["Ac", "4b", 0.161, 0.4959, 0.4901], ["P", "2a", 0, 0.5459, 0.9846], ["O", "2a", 0, 0.5965, 0.7282], ["O", "2a", 0, 0.7661, 0.1166], ["O", "4b", 0.0908, 0.4168, 0.0515], ["O", "4b", 0.2394, 0.7602, 0.7467], ["O", "4b", 0.2474, 0.7537, 0.2419], ["Cl", "2a", 0, 0.1043, 0.5501]], "relaxed_in": "r²SCAN", "starting_structure": "a guess, made by putting other elements into another crystal's structure, and relaxing or resizing it with learned potentials"}, "ground_state": {"method": "r²SCAN", "program": "our DFT code", "energy_above_hull_meV_per_atom": 2, "magnetic_order": "none"}, "notes_on_the_results": {"notes": ["The remaining notes are on the crystal's structure and ground state.", "The crystal's relaxation moved far from the starting structure."]}, "run_times": {"this_property": ["Our DFT code, r²SCAN single point with Bader charges (28 atoms, 80 k-points): 41 s on 16 vCPUs (Intel Xeon)."]}}